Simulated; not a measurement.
{"formula": "Na4SnSi2Se6", "space_group": "C2", "property": "effective masses", "method": {"name": "r²SCAN without spin–orbit coupling or phonons, as the bare bands' conductivity masses, averaged over each edge's carriers at 300 K", "program": "The DFT code and BoltzTraP2 26.3.1", "known_error": "In our tests against HSE06 with spin–orbit coupling, r²SCAN's mean masses were 8% off for the electrons of 12 semiconductors and 13% off for the holes of nine, which were mostly too light."}, "notes": ["A carrier's mass is the harmonic mean over directions.", "The distance to the next band is the least at one k-point, among the states within 0.1 eV of the edge.", "Spin–orbit coupling on its heavy atoms can change the masses markedly.", "Coordinates of k are in the reciprocal axes of the conventional cell.", "The remaining notes are on the crystal's structure and ground state.", "The gap in r²SCAN is typically 20 to 30% too narrow, by our tests.", "With spin–orbit coupling a gap in r²SCAN is usually too narrow, so it needn't be nearer the real one than the gap without."], "values": {"electron_mass_mₑ": 0.64, "electron_masses_by_direction_mₑ": {"at 3° from a": 0.44, "along b": 0.53, "at 3° from the normal to the ab plane": 1.8}, "electron_density_of_states_mass_mₑ": 1.3, "effective_density_of_conduction_states_at_300_K_per_cm3": 3.5e+19, "conduction_bottom_at": "near k = (0.32, 1, −0.21)", "distance_to_the_next_conduction_band_eV": 0.49, "hole_mass_mₑ": 1.2, "hole_masses_by_direction_mₑ": {"at 8° from [101]": 0.61, "along b": 1.8, "at 15° from [10−1]": 2.4}, "hole_density_of_states_mass_mₑ": 3.0, "effective_density_of_valence_states_at_300_K_per_cm3": 1.3e+20, "valence_top_at": "near k = (0, 0.33, 0.5)", "distance_to_the_next_valence_band_eV": 0.94}, "structure": {"cell": {"a": 7.045, "b": 12.192, "c": 7.917, "beta": 107.39}, "sites": [["Na", "2a", 0, 0, 0], ["Na", "2a", 0, 0.3246, 0], ["Na", "2a", 0, 0.6518, 0], ["Na", "2b", 0, 0.4917, 0.5], ["Sn", "2b", 0, 0.1609, 0.5], ["Si", "4c", 0.0502, 0.8256, 0.6541], ["Se", "4c", 0.228, 0.8243, 0.255], ["Se", "4c", 0.237, 0.671, 0.7446], ["Se", "4c", 0.2351, 0.9803, 0.7472]], "relaxed_in": "r²SCAN", "starting_structure": "a guess, made by putting other elements into another crystal's structure, and relaxing or resizing it with learned potentials"}, "ground_state": {"method": "r²SCAN", "program": "dft", "energy_above_hull_meV_per_atom": 0, "magnetic_order": "none"}, "run_times": {"this_property": ["r²SCAN single point with band energies, 5 runs (13 atoms, 30 k-points): from 15 s (bands at 55 k-points) to 1.8 min (bands at 320 k-points) on 16 vCPUs (Intel Xeon), summing to 5.1 min.", "r²SCAN single point with band energies, 2 runs (13 atoms, 30 k-points): 18 s (bands at 5 k-points) and 19 s (bands at 2 k-points) on 4 vCPUs (Intel Xeon).", "BoltzTraP2, band interpolation and Boltzmann transport (13 atoms, 2 bands, 578 irreducible k-points): 26 s on 4 vCPUs (AMD EPYC).", "Together these used 86 vCPU-minutes."]}}